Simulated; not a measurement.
{"reaction": "MoH2(EtCp)2 + AlCl3 → MoH2(EtCp)Cl + Al(EtCp)Cl2", "what": "Exchange of ligands in the gas: EtCp on Mo changes places with Cl on the Al of AlCl3.", "abbreviations": {"EtCp": "ethylcyclopentadienyl, C7H9"}, "about": "One reaction of two uncharged molecules in the gas. The first is a precursor for atomic layer or chemical vapour deposition, a fragment of one or the product of its earlier exchanges, and the other a co-reactant, etchant, by-product or radical that it may meet. Such reactions run where doses overlap, and are only analogues of those on a surface. The reaction was listed by rule, so the same pair may react faster in another way, and its molecules may never have been made. Each is taken as a monomer, though some, such as BH3 and many of Al's, dimerise. Formulas show which atoms are joined, and no multiple bonds.", "method": {"program": "PySCF 2.15.1, in Gaussian basis sets with density fitting. Elements beyond Kr have scalar-relativistic core potentials, and lighter ones no relativity.", "search": "The learned potential OrbMol-v2 searched each molecule's shapes, conformers and spins. It sought the path from random guesses with the bonds half made, and by drawing the free molecules together, and followed each saddle down on both sides. Isomers of one complex are taken to interconvert freely.", "structures": "The lowest few forms of each molecule and the lowest path's saddles were relaxed in ωB97X-D3(BJ), in def2-TZVP with def2-SVP on C and H. So were that path's intermediates, and the reactants' complex and the deepest one where the potential binds them by over 34 kJ/mol, in one whole spin. That functional also gave the harmonic vibrations (by finite differences), the dipoles, the Mayer bond orders and the Hirshfeld charges, whose free atoms are spherical, spin-restricted Hartree–Fock ones.", "energies": "Single points on those structures in def2-TZVPD, with no counterpoise correction. ωB97M-V is the main method, and each molecule has the spin that is lowest in it. Open shells are unrestricted, and so is a singlet saddle, pair's complex or molecule with a partly filled d shell, where ωB97X-D3(BJ) finds that lower. Those states were tested for stability only in that functional, from which the others start. The d⁰ molecules of Cr, Ru and Os were tested too, unless a doubt says otherwise, but are taken as open shells only where all four functionals prefer that by 8 kJ/mol or more, since exact exchange favours it. Other singlet molecules are restricted and untested. r²SCAN has no exact exchange, and usually puts barriers too low. Spin–orbit coupling is left out, but for the levels of free O, OH and halogen atoms, which are from separate first-order PBE0 runs in our DFT code.", "thermal_terms": "Ideal gases at 1 bar, of rigid rotors with unscaled harmonic vibrations, each in one conformer. The entropy of modes under about 100 cm⁻¹ is damped by Grimme's formula. All the methods share these terms.", "rates": "Transition-state theory from the free reactants over each saddle, with Eckart's tunnelling. That is in series with their meeting, as hard spheres 5 Å across, and with the products' parting, by detailed balance with such a meeting (or for a single product, with its falling apart at kT/h). They're forward rates, in the limit of high pressure, with any complex in a steady state. An error of 10 kJ/mol changes one eightfold at 300 °C. The shared entropies' error can be tenfold too, and isn't in the spread."}, "known_errors": ["Against measurements on small molecules, ωB97M-V missed three of our five marks. Its reaction enthalpies are off by 7 kJ/mol on average (8%) in 27 cases with no transition metal, which passed, and by 20 (24%) in 14 with one, which missed. Its 16 rates of abstraction are off threefold on average, which passed. Its 12 other rates are off twentyfold, and their changes between like cases by 106%, which missed. The worst are its only two of transition metals: Ti(NMe2)4 with NH3 is ten million times too slow, for no known reason, and Fe(CO)4 with H2, which changes spin, 20,000 times too fast. Its 20 activation energies are off by 7 kJ/mol (42%), which missed. In that order CCSD(T), which lacks that Ti case, is off by 6%, 16%, elevenfold, eightfold and 21%. Four more cases have no calculated rate. Nearly all the rates are of silanes and germanes, and none is of Mo, W, Ru, Rh or Ir, nor of an exchange between centres, a silylation, an addition to an oxo or a transfer of O.", "In 47 random cases with a rate, most of them small, a separate search from other random starts gave one over ten times higher in 1 (2%), by 300,000 times, and over ten times lower in 2.", "DFT refines only the potential's lowest saddle for a stage, unless that fails. "], "molecules": {"MoH2(EtCp)2": {"spin": "singlet", "reacting_bonds": ["Mo–C 2.22 Å, order 0.54; summed over that group's 5 donor atoms, 2.37"], "charges_e": ["Mo +0.35"], "dipole_D": 0.99, "symmetry_number": 1}, "AlCl3": {"spin": "singlet", "reacting_bonds": ["Al–Cl 2.07 Å, order 1.27"], "charges_e": ["Al +0.54"], "dipole_D": 0.0, "symmetry_number": 6}, "MoH2(EtCp)Cl": {"spin": "singlet", "reacting_bonds": ["Mo–Cl 2.25 Å, order 0.99"], "charges_e": ["Mo +0.41"], "dipole_D": 3.87, "symmetry_number": 1}, "Al(EtCp)Cl2": {"spin": "singlet", "reacting_bonds": ["Al–C 2.18 Å, order 0.49; summed over that group's 5 donor atoms, 2.16"], "charges_e": ["Al +0.45"], "dipole_D": 4.37, "symmetry_number": 1}}, "reaction_enthalpy_at_298_K_kJ_mol": {"ωB97M-V": 174.8, "PW6B95-D3(BJ)": 165.4, "PBE0-D3(BJ)": 167.9, "r²SCAN-D4": 161.2, "range": "13.6 kJ/mol, 8% of their mean size", "signs": "agree"}, "of_which_zero_point_kJ_mol": -3.2, "reaction_entropy_at_298_K_J_mol_K": 37.8, "ωB97M-V_reaction_free_energy_at_1_bar_kJ_mol": {"100 °C": 160.8, "200 °C": 157.1, "300 °C": 153.4, "400 °C": 149.7}, "paths": [{"whole_spin": "singlet", "tries": 248, "path": "The lowest found. A lower one may exist.", "stages": [{"saddle_between": "the reactants' complex and an intermediate with both the old and the new bonds, by descents in DFT", "imaginary_mode_cm-1": "162i", "enthalpy_over_the_free_reactants_at_298_K_kJ_mol": {"ωB97M-V": 34.1, "PW6B95-D3(BJ)": 24.0, "PBE0-D3(BJ)": 18.6, "r²SCAN-D4": 17.8, "range": "16.3 kJ/mol, 69% of their mean size", "signs": "agree"}, "of_which_zero_point_kJ_mol": 3.7, "entropy_at_298_K_J_mol_K": -199.7, "parting": ["Mo–C 2.22 Å, order 0.75; summed over that group's 5 donor atoms, 2.38", "Al–Cl 2.17 Å, order 0.86"], "forming": ["Mo–Cl 2.99 Å, order 0.30", "Al–C 2.00 Å, order 0.80"], "charge_on_the_first_reactants_atoms_e": 0.39, "structure_Å": "Mo 0.00 0.00 0.00; C -3.30 -1.40 -1.75; H -4.37 -1.68 -1.71; H -2.76 -2.03 -1.02; H -2.93 -1.64 -2.75; C -3.12 0.08 -1.42; H -3.58 0.32 -0.45; H -3.66 0.69 -2.17; C -1.69 0.56 -1.42; C -0.60 0.01 -2.16; H -0.65 -0.88 -2.79; C 0.52 0.89 -2.02; H 1.50 0.77 -2.47; C 0.12 1.97 -1.20; H 0.77 2.78 -0.87; C -1.22 1.77 -0.81; H -1.81 2.43 -0.17; C -0.91 -1.72 3.63; H -1.08 -1.53 4.70; H -1.04 -2.80 3.45; H -1.69 -1.18 3.06; C 0.48 -1.24 3.22; H 0.63 -0.19 3.49; H 1.26 -1.80 3.78; C 0.81 -1.40 1.76; C 2.15 -1.00 1.19; H 2.93 -1.68 1.58; C 1.85 -1.19 -0.28; H 2.58 -0.98 -1.06; C 0.73 -2.05 -0.45; H 0.41 -2.58 -1.35; C 0.11 -2.18 0.83; H -0.80 -2.76 1.03; H -1.43 -0.75 0.27; H -0.94 0.52 1.29; Al 2.93 0.80 1.59; Cl 3.99 1.46 -0.15; Cl 1.18 2.07 1.80; Cl 4.07 0.76 3.37"}, {"saddle_between": "an intermediate with both the old and the new bonds and the products' complex, by descents in DFT", "imaginary_mode_cm-1": "80i", "enthalpy_over_the_free_reactants_at_298_K_kJ_mol": {"ωB97M-V": 92.7, "PW6B95-D3(BJ)": 78.2, "PBE0-D3(BJ)": 86.9, "r²SCAN-D4": 88.2, "range": "14.5 kJ/mol, 17% of their mean size", "signs": "agree"}, "of_which_zero_point_kJ_mol": -0.1, "entropy_at_298_K_J_mol_K": -186.8, "parting": ["Mo–C 2.72 Å, order 0.26; summed over that group's 5 donor atoms, 0.32", "Al–Cl 2.21 Å, order 0.80"], "forming": ["Mo–Cl 2.60 Å, order 0.45", "Al–C 2.09 Å, order 0.61; summed over that group's 5 donor atoms, 1.41"], "other_bonds_between_the_two": ["Mo–Cl 2.59 Å, order 0.45"], "charge_on_the_first_reactants_atoms_e": 0.13, "structure_Å": "Mo 0.00 0.00 0.00; C 0.89 3.97 -0.39; H 0.95 4.98 0.04; H 0.38 3.32 0.34; H 0.26 4.02 -1.29; C 2.28 3.44 -0.71; H 2.80 4.16 -1.37; H 2.88 3.39 0.21; C 2.34 2.10 -1.40; C 3.56 1.40 -1.63; H 4.56 1.79 -1.43; C 3.25 0.24 -2.47; H 3.98 -0.47 -2.86; C 1.88 0.23 -2.68; H 1.32 -0.54 -3.21; C 1.29 1.34 -1.98; H 0.27 1.69 -2.11; C -3.54 0.24 -1.86; H -2.64 0.72 -2.30; H -4.23 -0.02 -2.68; H -4.04 0.98 -1.23; C -3.14 -1.01 -1.08; H -4.04 -1.46 -0.63; H -2.71 -1.76 -1.75; C -2.17 -0.76 0.04; C -2.08 0.41 0.85; H -2.66 1.32 0.72; C -1.12 0.18 1.88; H -0.84 0.91 2.64; C -0.60 -1.15 1.73; H 0.13 -1.63 2.37; C -1.25 -1.71 0.57; H -1.08 -2.71 0.17; H -0.62 1.52 -0.21; H -0.69 -0.33 -1.47; Al 3.20 -0.09 -0.21; Cl 2.02 0.85 1.41; Cl 1.83 -1.80 -0.36; Cl 5.09 -0.74 0.47"}], "lowest_complexes_found": [{"what": "the reactants' complex", "enthalpy_over_the_free_reactants_at_298_K_kJ_mol": {"ωB97M-V": -149.5, "PW6B95-D3(BJ)": -160.1, "PBE0-D3(BJ)": -156.9, "r²SCAN-D4": -139.7, "range": "20.4 kJ/mol, 13% of their mean size", "signs": "agree"}, "entropy_at_298_K_J_mol_K": -187.2, "parting": ["Mo–C 2.25 Å, order 0.64; summed over that group's 5 donor atoms, 2.54", "Al–Cl 2.16 Å, order 1.04"], "forming": ["Mo–Cl 4.03 Å, order 0.00", "Al–C 2.87 Å, order 0.06"], "other_bonds_between_the_two": ["Mo–Al 2.73 Å, order 0.48", "H–Al 2.08 Å, order 0.14", "H–Al 1.95 Å, order 0.20"], "charge_on_the_first_reactants_atoms_e": 0.52}, {"what": "an intermediate with both the old and the new bonds", "enthalpy_over_the_free_reactants_at_298_K_kJ_mol": {"ωB97M-V": 22.3, "PW6B95-D3(BJ)": 16.9, "PBE0-D3(BJ)": 8.9, "r²SCAN-D4": 8.1, "range": "14.2 kJ/mol, 101% of their mean size", "signs": "agree"}, "entropy_at_298_K_J_mol_K": -190.3, "parting": ["Mo–C 2.15 Å, order 0.71; summed over that group's 5 donor atoms, 2.19", "Al–Cl 2.22 Å, order 0.71"], "forming": ["Mo–Cl 2.56 Å, order 0.54", "Al–C 1.97 Å, order 0.86; summed over that group's 5 donor atoms, 0.92"], "charge_on_the_first_reactants_atoms_e": 0.3}]}], "rates": {"°C": [100, 200, 300, 400], "log10_rate_constant_cm3_per_molecule_and_s": {"ωB97M-V": [-32.2, -27.1, -24.6, -23.2], "PW6B95-D3(BJ)": [-30.9, -26.0, -23.3, -22.1], "PBE0-D3(BJ)": [-31.2, -26.3, -24.0, -22.8], "r²SCAN-D4": [-30.3, -26.1, -24.1, -22.9], "range": [1.9, 1.1, 1.3, 1.1]}, "ωB97M-V_log10_chance_per_collision": [-22.5, -17.5, -15.0, -13.7], "ωB97M-V_limited_at_300_°C_by": "a saddle", "ωB97M-V_tunnelling_factor_at_the_highest_saddle": [1.0, 1.0, 1.0, 1.0]}, "doubts": ["Some of these results are doubtful; see the notes after them."], "notes_on_the_results": {"doubts": ["DFT didn't confirm the potential's lowest saddle for a stage of the singlet path, so the one given is from its next, which was up to 39 kJ/mol higher.", "At 100 °C and 1 bar a complex's free energy in ωB97M-V is 79 kJ/mol under both the free reactants' and the products'. So once collisions have cooled it the pair can be held there, and the products may come far more slowly than this rate, which counts only free reactants."]}, "run_times": ["search over shapes, conformers and spins, with the learned potential OrbMol-v2 (35 atoms): 283 s on 16 vCPUs (Intel Xeon).", "ωB97X-D3(BJ) relaxations and vibrations, and single points in four functionals, in PySCF, 2 runs (20 to 35 atoms): 2,628 to 4,807 s each on 16 vCPUs (AMD EPYC).", "search over shapes, conformers and spins, with the learned potential OrbMol-v2, 3 runs (4 to 20 atoms): 13 to 245 s each on 4 vCPUs (AMD EPYC, Intel Xeon).", "ωB97X-D3(BJ) relaxations and vibrations, and single points in four functionals, in PySCF (4 atoms): 68 s on 4 vCPUs (AMD EPYC).", "ωB97X-D3(BJ) relaxations and vibrations, and single points in four functionals, in PySCF (19 atoms): 1,912 s on 8 vCPUs (AMD EPYC).", "search for a reaction's path, with the learned potential OrbMol-v2, 2 runs (39 atoms): 3,453 to 3,597 s each on 16 vCPUs (AMD EPYC).", "ωB97X-D3(BJ) saddle search and vibrations, and single points in four functionals, in PySCF, 2 runs (39 atoms): 34,681 to 55,496 s each on 32 vCPUs (AMD EPYC, Intel Xeon).", "ωB97X-D3(BJ) relaxation of a complex, its vibrations, and single points in four functionals, in PySCF, 2 runs (39 atoms): 19,109 to 27,173 s each on 32 vCPUs (AMD EPYC)."]}